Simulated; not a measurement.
{"subject": "a clean grain boundary", "material": "RhAl (CsCl type)", "boundary": "Σ59 (553)[1-10] symmetric tilt boundary", "method": "Plane-wave PAW DFT in our DFT code, at 0 K, without vibrations or spin–orbit coupling. The cell is a periodic bicrystal of 136 atoms, with two equivalent boundaries about 14 Å apart. r²SCAN relaxed its atoms (to 0.01 eV/Å, from a shaken start in place of the program's test for saddles) and its third vector, with the other two held at r²SCAN's bulk lattice. The boundary's energy is the bicrystal's excess over the perfect crystal, on the same k-points in the plane. The work of separation is the energy to part one boundary into two faces in the same repeat, so it has no plastic work and no larger reconstruction. The faces are as the cut leaves them, and may keep part of the boundary. r²SCAN relaxed the faces on a coarser mesh, and their energy is on the bicrystal's. The values in PBEsol and RPBE are single points on r²SCAN's structures, scaled evenly to each method's own bulk volume. The bicrystal's mesh has 56 k-points, a Gaussian smearing of 0.15 eV is extrapolated to none, and the smooth cutoff's middle is 450 eV in r²SCAN, 450 eV in PBEsol and 450 eV in RPBE. The search for lower electronic states was on for these energies.", "search": "Potentials only proposed the structures. 2,244 trials, many with annealing, varied the grains' slide and the boundary's number of atoms, in one coincidence cell alone, at the crystal's own composition. Most ran on the learned potential NEP89, and the learned potential PET-MAD ranked the best. The first two searches, which were independent, ended on the same energy. r²SCAN relaxed 4 candidates, and this is the lowest that ended soundly, or the simplest within 0.003 J/m² plus 0.7% of it. The cut is the weakest that the potential found among 101 flat and wavy ones.", "lab_check": "Our energies of conducting compounds' boundaries have no lab check, as we found no usable measurement.", "our_tests": "These are of samples from all our crystals. Of 62 boundaries searched again, about three times as long and from other seeds, 4 fell by 3 to 5% in energy and no other by over 1%. In 30, grains 1.7 times as thick changed the energy by 1.3% on average (at most 6.5%), and the excess volume by 0.03 Å (10% of its mean). Relaxing 13 again, with no symmetry and the program's own tolerances and test for saddles, left 12 within 0.5%, while one grain of the other transformed. On six, VASP's r²SCAN was within 3% of our DFT code's in the work of separation, and in the energy within 4%, or 0.003 J/m² for a twin of 0.02.", "doubts": ["Its work of separation is an upper bound, as a larger repeat or a further search may find a weaker cut."], "geometry": {"relation": "The upper grain is the lower one turned by 180° about the boundary's normal.", "disorientation_deg": 46.0, "lower_grain's_directions": {"x": "[1-10]", "y": "[3 3 -10]"}, "r²SCAN_lattice_constants_A": [2.979, 2.979, 2.979], "in_series": ["symmetric tilt about [1-10], at 134.0° (the tilt angle, which is 0° on (001))"]}, "boundary_energy_J_m2": {"r²SCAN": 1.611, "PBEsol": 1.574, "RPBE": 1.361}, "work_of_separation_J_m2": {"r²SCAN": 3.16, "PBEsol": 3.35, "RPBE": 2.56}, "agreement": "The methods agree on the sign of the boundary's energy, and span 16% of r²SCAN's value. The methods agree on the sign of the work of separation, and span 25% of r²SCAN's value.", "r²SCAN_form": {"about": "A bond joins unlike atoms within 3.22 Å, so any between like atoms go uncounted. An atom is disturbed if its nearest shells, of twelve or more atoms, lie, as a root mean square, over a tenth of the shortest bond from their places in either grain. A hole's radius is the distance from its middle to the nearest nucleus. Counts are for one boundary.", "excess_volume_A3_per_A2": 0.46, "repeat_in_coincidence_cells": 1, "repeat's_area_A2": 68.1, "the_boundary's_plane_is": "no mirror or glide plane", "disturbed_atoms_per_nm2": 39.6, "net_bonds_missing_per_nm2": 16.1, "bonds_cut_in_separation_per_nm2": 22.0, "shortest_distances_A": {"bicrystal": {"Al–Al": 2.54, "Al–Rh": 2.38, "Rh–Rh": 2.8}, "bulk": {"Al–Al": 2.98, "Al–Rh": 2.58, "Rh–Rh": 2.98}}, "roomiest_hole's_radius_A": {"bicrystal": 2.11, "bulk": 1.67}}, "r²SCAN_sites": {"about": "The 12 most disturbed of the boundary's unlike sites, and then the bulk's.", "columns": ["element", "height_over_the_boundary_A", "in_each_repeat", "bonds", "shortest_bond_A", "mean_bond_A", "voronoi_volume_A3"], "rows": [["Rh", -1.61, 1, 6, 2.38, 2.49, 13.5], ["Al", 0.8, 1, 6, 2.5, 2.64, 15.8], ["Al", 1.12, 1, 8, 2.61, 2.79, 16.6], ["Rh", -0.49, 1, 7, 2.5, 2.62, 14.4], ["Rh", 1.31, 1, 8, 2.59, 2.71, 16.1], ["Al", -0.45, 1, 7, 2.43, 2.64, 13.5], ["Rh", 0.78, 1, 7, 2.43, 2.58, 14.1], ["Al", -0.37, 1, 7, 2.54, 2.68, 14.3], ["Al", -1.46, 1, 9, 2.56, 2.74, 16.0], ["Rh", 1.25, 1, 7, 2.47, 2.58, 13.8], ["Rh", 2.32, 1, 7, 2.49, 2.56, 13.5], ["Rh", -2.08, 1, 9, 2.6, 2.72, 14.8], ["Rh", "bulk", null, 8, 2.58, 2.58, 13.2], ["Al", "bulk", null, 8, 2.58, 2.58, 13.2]]}, "r²SCAN_other_forms": [{"repeat_in_coincidence_cells": 1, "boundary_energy_J_m2": 1.623, "excess_volume_A3_per_A2": 0.53}, {"repeat_in_coincidence_cells": 1, "boundary_energy_J_m2": 1.704, "excess_volume_A3_per_A2": 0.45}], "r²SCAN_structure": {"about": "The relaxed bicrystal, in Cartesian Å. One boundary lies at z = 13.65, and the other at about 0.", "cell": [[4.212, 0.0, 0.0], [-2.106, 16.178, 0.0], [0.0, 0.0, 27.295]], "atoms": ["Rh 3.16 4.35 0.03", "Al 1.05 2.97 0.74", "Rh 1.05 8.14 0.78", "Al 1.05 13.26 0.80", "Al 3.16 6.76 1.08", "Al 1.05 0.12 1.12", "Rh 3.16 1.65 1.25", "Rh -1.05 11.56 1.31", "Rh 1.05 5.32 1.95", "Al 1.05 10.25 2.14", "Rh 1.05 15.25 2.32", "Al 3.16 3.92 2.48", "Rh -1.05 8.85 2.65", "Al -1.05 13.85 2.71", "Rh 1.05 2.58 3.17", "Al 1.05 7.51 3.22", "Rh 1.05 12.49 3.32", "Al 3.16 1.21 3.68", "Rh 3.16 6.13 3.83", "Al -1.05 11.11 3.86", "Rh -1.05 16.04 4.24", "Al 1.05 4.76 4.43", "Rh 1.05 9.73 4.56", "Al 1.05 14.68 4.74", "Rh 3.16 3.41 5.05", "Al -1.05 8.35 5.11", "Rh -1.05 13.28 5.29", "Al 1.05 2.03 5.62", "Rh 1.05 6.98 5.75", "Al 1.05 11.94 5.83", "Rh 3.16 0.68 6.20", "Al 3.16 5.62 6.34", "Rh -1.05 10.55 6.44", "Al -1.05 15.49 6.72", "Rh 1.05 4.25 6.95", "Al 1.05 9.18 7.04", "Rh 1.05 14.12 7.24", "Al 3.16 2.88 7.55", "Rh 3.16 7.81 7.66", "Al -1.05 12.76 7.83", "Rh 1.05 1.51 8.12", "Al 1.05 6.43 8.27", "Rh 1.05 11.38 8.31", "Al 3.16 0.14 8.73", "Rh 3.16 5.09 8.88", "Al -1.05 10.03 9.00", "Rh -1.05 14.95 9.22", "Al 1.05 3.69 9.47", "Rh 1.05 8.62 9.55", "Al 1.05 13.61 9.73", "Rh 3.16 2.36 10.04", "Rh -1.05 12.23 10.26", "Al 3.16 7.31 10.27", "Al 1.05 0.91 10.68", "Al 1.05 10.84 10.69", "Rh 1.05 5.89 10.78", "Rh 1.05 15.73 11.18", "Al 3.16 4.57 11.56", "Rh -1.05 9.59 11.57", "Rh 1.05 3.21 11.97", "Al 1.05 8.09 12.00", "Rh 1.05 12.83 12.04", "Al -1.05 14.28 12.19", "Al 3.16 1.77 12.55", "Rh 3.16 6.84 12.76", "Rh 1.05 0.54 13.16", "Al 1.05 10.49 13.20", "Al 1.05 5.46 13.28", "Rh -1.05 11.83 13.68", "Al 1.05 13.21 14.39", "Rh 1.05 8.04 14.43", "Al 1.05 2.92 14.45", "Al -1.05 9.42 14.72", "Al 1.05 16.06 14.77", "Rh -1.05 14.52 14.89", "Rh 3.16 4.62 14.96", "Rh 1.05 10.86 15.60", "Al 1.05 5.93 15.79", "Rh 1.05 0.93 15.97", "Al -1.05 12.25 16.13", "Rh 3.16 7.32 16.30", "Al 3.16 2.33 16.35", "Rh 1.05 13.59 16.82", "Al 1.05 8.67 16.87", "Rh 1.05 3.69 16.97", "Al -1.05 14.97 17.32", "Rh -1.05 10.05 17.48", "Al 3.16 5.07 17.51", "Rh 3.16 0.14 17.89", "Al 1.05 11.41 18.08", "Rh 1.05 6.45 18.21", "Al 1.05 1.50 18.39", "Rh -1.05 12.77 18.70", "Al 3.16 7.83 18.76", "Rh 3.16 2.89 18.94", "Al 1.05 14.15 19.27", "Rh 1.05 9.20 19.40", "Al 1.05 4.24 19.48", "Rh -1.05 15.50 19.84", "Al -1.05 10.56 19.99", "Rh 3.16 5.63 20.09", "Al 3.16 0.69 20.37", "Rh 1.05 11.93 20.60", "Al 1.05 7.00 20.69", "Rh 1.05 2.06 20.89", "Al -1.05 13.30 21.20", "Rh -1.05 8.36 21.31", "Al 3.16 3.42 21.47", "Rh 1.05 14.67 21.77", "Al 1.05 9.75 21.91", "Rh 1.05 4.80 21.95", "Al -1.05 16.04 22.38", "Rh -1.05 11.09 22.53", "Al 3.16 6.15 22.65", "Rh 3.16 1.23 22.86", "Al 1.05 12.48 23.12", "Rh 1.05 7.55 23.19", "Al 1.05 2.57 23.38", "Rh -1.05 13.82 23.69", "Rh 3.16 3.95 23.91", "Al -1.05 8.87 23.91", "Al 1.05 15.27 24.33", "Al 1.05 5.34 24.34", "Rh 1.05 10.28 24.43", "Rh 1.05 0.45 24.83", "Al -1.05 11.61 25.20", "Rh 3.16 6.58 25.22", "Rh 1.05 12.97 25.61", "Al 1.05 8.09 25.65", "Rh 1.05 3.34 25.69", "Al 3.16 1.89 25.84", "Al -1.05 14.40 26.19", "Rh -1.05 9.34 26.41", "Rh 1.05 15.64 26.81", "Al 1.05 5.69 26.85", "Al 1.05 10.72 26.93"]}, "run_times": ["search for the boundary's low forms, on the learned potential NEP89 (in LAMMPS) and the learned potential PET-MAD, 2 runs: 1,326 to 1,382 s each on 16 vCPUs (AMD EPYC).", "r²SCAN relaxation of the bulk, in our DFT code (2 atoms): 17 s on 16 vCPUs (AMD EPYC).", "r²SCAN relaxation of one form of the boundary, with single points of it and of the perfect crystal, in our DFT code, 4 runs (136 to 144 atoms): 153 to 236 s each on 32 vCPUs (AMD EPYC, Intel Xeon).", "r²SCAN single points of the bicrystal and the perfect crystal, in our DFT code, 3 runs (136 to 144 atoms): 993 to 1,553 s each on 32 vCPUs (AMD EPYC).", "search for the weakest cut, on the learned potential PET-MAD (136 atoms): 170 s on 16 vCPUs (AMD EPYC).", "r²SCAN relaxation and single point of the cleaved cell, in our DFT code (136 atoms): 2,279 s on 32 vCPUs (Intel Xeon).", "PBEsol relaxation of the bulk, in our DFT code (2 atoms): 13 s on 16 vCPUs (AMD EPYC).", "PBEsol single points of the bicrystal and the perfect crystal, in our DFT code (136 atoms): 925 s on 32 vCPUs (Intel Xeon).", "PBEsol single point of the cleaved cell, in our DFT code (136 atoms): 477 s on 32 vCPUs (AMD EPYC).", "RPBE relaxation of the bulk, in our DFT code (2 atoms): 14 s on 16 vCPUs (AMD EPYC).", "RPBE single points of the bicrystal and the perfect crystal, in our DFT code (136 atoms): 435 s on 32 vCPUs (Intel Xeon).", "RPBE single point of the cleaved cell, in our DFT code (136 atoms): 354 s on 32 vCPUs (AMD EPYC)."]}